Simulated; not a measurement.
{"series": "Ordered monolayers: R = butyl; bare anatase TiO₂(101); 3.45 molecules per nm²", "what_changes": "the head", "about": "These values are gathered from the members' own records, and the series may have further members that aren't given here. A pair of members is compared in the methods that have both. The methods disagree on it if two put it in opposite orders, each by more than any stated margin, and it's otherwise too close to tell if one is within that margin. Signs are counted likewise. A percentage is null where the mean size is within the margin. Agreement between methods doesn't show that they're right.", "quantities": [{"quantity": "the energy of the equation, per molecule, in eV", "methods_and_checks": ["Plane-wave PAW DFT in VASP 6.6.1, at 0 K with no vibrations. rev-vdW-DF2 relaxed the structures, and r²SCAN+rVV10, optB88-vdW and BEEF-vdW are single points on those. These calculations missed our marks against measured monolayers, as their changes of work function are off by 69 to 87%, mostly too negative, and their energies are unchecked. A second, harder search of 55 random layers found a packing over 0.1 eV lower for 3 of them, by up to 0.3 eV (16%). It moved their changes of work function, which depend strongly on the packing, by about 0.14 eV (12%) on average, and by up to 1.6 eV."], "members": [{"member": "R–COOH → RCOO* + H*", "rev-vdW-DF2": -1.55, "r²SCAN+rVV10": -1.73, "optB88-vdW": -1.81, "BEEF-vdW": -1.08}, {"member": "R–NH₂ → RNH₂*", "rev-vdW-DF2": -1.46, "r²SCAN+rVV10": -1.58, "optB88-vdW": -1.68, "BEEF-vdW": -1.14}, {"member": "R–OH → RO* + H*", "note": "Protons moved as it relaxed. In each cell the molecules have given none to the face, where by the equation they give 2. The values are of the relaxed structure.", "rev-vdW-DF2": -1.23, "r²SCAN+rVV10": -1.34, "optB88-vdW": -1.45, "BEEF-vdW": -0.96}, {"member": "R–PO(OH)₂ → RPO₃H* + H*", "rev-vdW-DF2": -2.42, "r²SCAN+rVV10": -2.65, "optB88-vdW": -2.7, "BEEF-vdW": -1.89}, {"member": "R–SH → RS* + H*", "note": "Protons moved as it relaxed. In each cell the molecules have given none to the face, where by the equation they give 2. The values are of the relaxed structure.", "rev-vdW-DF2": -1.06, "r²SCAN+rVV10": -1.13, "optB88-vdW": -1.27, "BEEF-vdW": -0.76}, {"member": "R–SO₃H → RSO₃* + H*", "rev-vdW-DF2": -2.03, "r²SCAN+rVV10": -2.24, "optB88-vdW": -2.31, "BEEF-vdW": -1.65}], "agreement": {"margin": 0.1, "all methods": {"on_each_member's_sign": {"agree": 6, "disagree": 0}, "on_each_pair's_order": {"agree": 14, "disagree": 0, "too_close_to_tell": 1}}, "r²SCAN+rVV10 against rev-vdW-DF2": {"on_each_member's_sign": {"agree": 6, "disagree": 0}, "on_each_pair's_order": {"agree": 14, "disagree": 0, "too_close_to_tell": 1}, "mean_difference": -0.153, "mean_absolute_difference_as_percent_of_the_mean_size": 9.4, "mean_absolute_difference_in_changes_between_members_as_percent_of_their_mean_size": 12.5}, "optB88-vdW against rev-vdW-DF2": {"on_each_member's_sign": {"agree": 6, "disagree": 0}, "on_each_pair's_order": {"agree": 14, "disagree": 0, "too_close_to_tell": 1}, "mean_difference": -0.245, "mean_absolute_difference_as_percent_of_the_mean_size": 15.1, "mean_absolute_difference_in_changes_between_members_as_percent_of_their_mean_size": 6.1}, "BEEF-vdW against rev-vdW-DF2": {"on_each_member's_sign": {"agree": 6, "disagree": 0}, "on_each_pair's_order": {"agree": 14, "disagree": 0, "too_close_to_tell": 1}, "mean_difference": 0.378, "mean_absolute_difference_as_percent_of_the_mean_size": 23.3, "mean_absolute_difference_in_changes_between_members_as_percent_of_their_mean_size": 20.1}}}, {"quantity": "the change of work function, in eV", "methods_and_checks": ["Plane-wave PAW DFT in VASP 6.6.1, at 0 K with no vibrations. rev-vdW-DF2 relaxed the structures, and r²SCAN+rVV10, optB88-vdW and BEEF-vdW are single points on those. These calculations missed our marks against measured monolayers, as their changes of work function are off by 69 to 87%, mostly too negative, and their energies are unchecked. A second, harder search of 55 random layers found a packing over 0.1 eV lower for 3 of them, by up to 0.3 eV (16%). It moved their changes of work function, which depend strongly on the packing, by about 0.14 eV (12%) on average, and by up to 1.6 eV."], "members": [{"member": "R–COOH → RCOO* + H*", "rev-vdW-DF2": -1.27, "r²SCAN+rVV10": -1.26, "optB88-vdW": -1.27, "BEEF-vdW": -1.2}, {"member": "R–NH₂ → RNH₂*", "rev-vdW-DF2": -2.17, "r²SCAN+rVV10": -2.2, "optB88-vdW": -2.18, "BEEF-vdW": -2.16}, {"member": "R–OH → RO* + H*", "note": "Protons moved as it relaxed. In each cell the molecules have given none to the face, where by the equation they give 2. The values are of the relaxed structure.", "rev-vdW-DF2": -1.72, "r²SCAN+rVV10": -1.75, "optB88-vdW": -1.73, "BEEF-vdW": -1.72}, {"member": "R–PO(OH)₂ → RPO₃H* + H*", "rev-vdW-DF2": -1.43, "r²SCAN+rVV10": -1.39, "optB88-vdW": -1.42, "BEEF-vdW": -1.35}, {"member": "R–SH → RS* + H*", "note": "Protons moved as it relaxed. In each cell the molecules have given none to the face, where by the equation they give 2. The values are of the relaxed structure.", "rev-vdW-DF2": -1.75, "r²SCAN+rVV10": -1.78, "optB88-vdW": -1.75, "BEEF-vdW": -1.74}, {"member": "R–SO₃H → RSO₃* + H*", "rev-vdW-DF2": -1.0, "r²SCAN+rVV10": -0.95, "optB88-vdW": -1.0, "BEEF-vdW": -0.9}], "agreement": {"margin": 0.3, "all methods": {"on_each_member's_sign": {"agree": 6, "disagree": 0}, "on_each_pair's_order": {"agree": 11, "disagree": 0, "too_close_to_tell": 4}}, "r²SCAN+rVV10 against rev-vdW-DF2": {"on_each_member's_sign": {"agree": 6, "disagree": 0}, "on_each_pair's_order": {"agree": 11, "disagree": 0, "too_close_to_tell": 4}, "mean_difference": 0.00167, "mean_absolute_difference_as_percent_of_the_mean_size": 2.0, "mean_absolute_difference_in_changes_between_members_as_percent_of_their_mean_size": 8.6}, "optB88-vdW against rev-vdW-DF2": {"on_each_member's_sign": {"agree": 6, "disagree": 0}, "on_each_pair's_order": {"agree": 11, "disagree": 0, "too_close_to_tell": 4}, "mean_difference": -0.00167, "mean_absolute_difference_as_percent_of_the_mean_size": 0.3, "mean_absolute_difference_in_changes_between_members_as_percent_of_their_mean_size": 1.7}, "BEEF-vdW against rev-vdW-DF2": {"on_each_member's_sign": {"agree": 6, "disagree": 0}, "on_each_pair's_order": {"agree": 11, "disagree": 0, "too_close_to_tell": 4}, "mean_difference": 0.045, "mean_absolute_difference_as_percent_of_the_mean_size": 2.9, "mean_absolute_difference_in_changes_between_members_as_percent_of_their_mean_size": 10.2}}}]}